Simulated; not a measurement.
{"formula": "Cm2TeS2", "space_group": "P-3m1", "property": "Bader charges", "method": {"name": "r²SCAN+rVV10, with Bader's analysis of the density", "program": "our DFT code", "known_error": "In our tests on over 100 crystals, our DFT code's and VASP's mean charges of an element differed by 0.01 e in the median, and by about 0.3 e at most, in perchlorates, where our DFT code's match a calculation with all the electrons."}, "notes": ["A Bader charge is not an oxidation state: in a salt it's usually smaller, and in an alloy it also counts how the atoms share the space.", "Our own script averages the atoms' charges, and gives any maximum of the density on a bond between two like atoms of a non-metal or metalloid to those atoms.", "The values leave out spin–orbit coupling.", "The remaining notes are on the crystal's structure and ground state.", "Rough estimates, from structures that learned potentials relaxed, put some other structures of this formula higher, and DFT didn't calculate them.", "Nearly all the compounds of Cm from which the hull is built are copies of like elements' compounds, so a missing competing phase is likelier than usual.", "The gap in r²SCAN+rVV10 is typically 20 to 30% too narrow, by our tests.", "With spin–orbit coupling a gap in r²SCAN+rVV10 is usually too narrow, so it needn't be nearer the real one than the gap without.", "r²SCAN+rVV10 can choose the wrong magnetic order, or give one to a crystal that really has none."], "structure": {"cell": {"a": 4.557, "c": 7.66}, "sites": [["Cm", "2d", "1/3", "2/3", 0.2664], ["Te", "1a", 0, 0, 0], ["S", "2d", "1/3", "2/3", 0.6346]], "relaxed_in": "r²SCAN+rVV10", "starting_structure": "a guess, made by putting other elements into another crystal's structure, with its cell estimated from like compounds, by learned potentials and a fit to DFT's volumes"}, "values": {"mean_charges_e": {"Cm": 1.8, "Te": -1.18, "S": -1.21}, "mean_basin_volumes_Å3": {"Cm": 20.6, "Te": 41.4, "S": 27.6}}, "ground_state": {"method": "r²SCAN+rVV10", "program": "our DFT code", "energy_above_hull_meV_per_atom": 0, "magnetic_order": "antiferromagnetic"}, "run_times": {"this_property": ["Our DFT code, r²SCAN+rVV10 single point with Bader charges (10 atoms, 160 k-points, spin-polarised): 12 s on 16 vCPUs (AMD EPYC)."]}}